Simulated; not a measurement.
{"formula": "ScVSb", "space_group": "Pnma", "property": "magnetic ground state among collinear orders", "method": {"name": "r²SCAN", "program": "dft", "known_error": "On metals of V to Ni other than oxides and halides in our tests, it told rightly whether a magnet has a net moment or is an antiferromagnet in 82 of 96, made strong magnets' net moments 14% too large on average, and gave moments to 13 of 22 that have no magnetic order. Its competing phases and elements may have used any of our builds. Put on one zero, their energies agreed within 0.13 meV per atom in nine of ten, but about one magnetic run in fifty ended in another state."}, "notes": ["The moments are spins alone, and a site's is that within a sphere whose radius is about 0.4 of its atom's shortest bond.", "The values with spin–orbit coupling rest on a further run, with no atom moved and the spins started along c. All the others leave it out.", "Plain r²SCAN's moments in the antiferromagnetic metals that we tested were about right where the measured ones are large, but 1 to 2 μB too high where those are about 2 μB or less. Plain r²SCAN also gives moments, small or large, to many metals that have no magnetic order.", "r²SCAN's large moments on V made several metals' volumes over 5% too large in our tests."], "caution": "Some of these results are doubtful; see the notes after them.", "structure": {"cell": {"a": 7.047, "b": 4.171, "c": 8.294}, "sites": [["Sc", "4c", 0.055, 0.25, 0.1702], ["V", "4c", 0.1115, 0.25, 0.5371], ["Sb", "4c", 0.2397, 0.25, 0.8551]], "relaxed_in": "r²SCAN", "starting_structure": "a guess, made by putting other elements into a known structure and scaling its cell"}, "values": {"magnetic_order": "antiferromagnetic", "kind_of_order_is_decided_in_this_method": true, "net_moment_μB_per_formula_unit": 0.0, "site_moments_μB": {"V": [2.06, -2.06], "Sb": [0.04, -0.04]}, "with_spin_orbit": {"sizes_of_spin_moments_μB": {"V": 2.06}}, "without_it_on_the_same_k_points": {"sizes_of_spin_moments_μB": {"V": 2.06}}, "list_of_orders": [{"order": "the ground state's order (spins opposed in all of the V–V pairs at 2.68 Å, all at 4.99 Å and none at 5.04 Å)", "energy_meV_per_magnetic_atom": -252}, {"order": "spins opposed in all of the V–V pairs at 2.68 Å, none at 4.99 Å and all at 5.04 Å", "energy_meV_per_magnetic_atom": -219}, {"order": "spins opposed in half of the V–V pairs at 2.68 Å, none at 4.99 Å and half at 5.04 Å", "energy_meV_per_magnetic_atom": -97}, {"order": "spins opposed in none of the V–V pairs at 2.68 Å, half at 4.99 Å and half at 5.04 Å (0.2 to 1.0 μB on V)", "energy_meV_per_magnetic_atom": -5.4}, {"order": "parallel spins (0.8 μB on V)", "energy_meV_per_magnetic_atom": 0}]}, "ground_state": {"method": "r²SCAN", "program": "dft", "energy_above_hull_meV_per_atom": 104}, "notes_on_the_results": {"notes": ["By their coarse meshes of k-points, the list's energies can be several meV off.", "Spins are opposed in all of the V–V pairs at 2.68 Å. The spins form alternating (011) layers, 1.6 to 2.1 Å apart. Only some starts reach its moments, and DFT often gives such a metal moments that the real one lacks, so this one's may not be real.", "This is the lowest state found from 26 collinear starts. The list's distances and energies, per V, are from rougher runs with fewer k-points, on one structure close to the final one. With the two compared states relaxed and with the full k-points, this state lies 143 meV per V below the state without moments. The list leaves out further states, from +4.0 up."]}}